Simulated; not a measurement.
{"material": "F-43m HfPdSn(110) on P-4m2 CdZnTe₂(100) [zincblende (110)]", "family": "junctions of semiconductors and insulators", "design": {"substrate": "CdZnTe2", "film": "HfPdSn", "fit": 1}, "method": "One abrupt interface between two stoichiometric slabs in vacuum, at 0 K, with the film strained to the substrate. Indices are on the axes of each space group's standard setting. Each crystal was relaxed beforehand in r²SCAN+rVV10 in VASP. The learned potential PET-MAD ranked its faces and endings, and with D3 chose the arrangement, and but for magnetic metals and some other magnets set the film's thinning and inner displacements and each slab's far face, which DFT holds as they are. r²SCAN+rVV10 in our DFT code (PAW, 480 eV, dipole correction) relaxed up to 6 Å on each side of the interface, and the same atoms of each slab alone, for up to three pairs of endings. The values are those of the pair with the highest work of separation less the cost of its two cuts, which is the potential's less what the bare slabs gain in DFT. Band edges are those of the unstrained bulk crystals in HSE06, plus any spin–orbit shift from r²SCAN in VASP, lined up by the atoms' potentials in each slab's middle, and followed to the interface along any field there.", "check_against_measurements": {"summary": "The valence offsets were compared with published measurements on 103 pairs, whatever face was measured, and the conduction offsets on 40, many of them derived from measured gaps. They were 0.91 and 0.93 eV off (root mean square). Half of the valence offsets were within 0.38 eV, but 19 missed by over 1 eV, and the worst by 3.9 eV. Sorted afterwards, those with a face that is said to be made neutral by a partly filled plane, or with a warning of a field, did no better than predicting no change, and those with a gap of over 6 eV were about 1.2 eV off. The work and the dipole are unchecked. About a fifth of the library was added after this comparison: most of its magnets, ordered alloys and semimetals, every crystal of over 24 atoms, and those with Pr, Nd or a noble gas.", "properties": {"valence offset": {"bar": "missed, with a mean error in a change of 0.92 eV, against a bar of 0.35 and 1.76 for predicting no change", "least_change_taken_as_resolved": "0.95 eV"}, "conduction offset": {"bar": "missed, with a mean error in a change of 0.70 eV, against a bar of 0.35 and 1.42 for predicting no change", "least_change_taken_as_resolved": "0.95 eV"}}}, "known_limit": "Our DFT code often warns that a k-mesh, which is shifted off Γ, lacks the crystal's symmetry. For 107 bulk crystals with that warning, the HSE06 gaps were within 0.1 eV of VASP's. Its effect on the slabs is untested.", "warnings": ["Under this face, CdZnTe₂'s ordered cell has planes with unlike shares of Cd and Zn, where a random alloy's are alike. So its bare levels and the values belong to this ordering and ending, and needn't be the alloy's.", "CdZnTe₂ is a small ordered cell, which stands for a crystal whose mixed atoms are usually disordered. Its gap and band edges may differ from a random one's by a few tenths of an eV.", "Nothing tests how far the two crystals would react in time, or whether this interface could be grown. Other faces, endings or oxygen contents can give very different values."], "caution": "Some of these results are doubtful; see the notes after them.", "substrate": {"formula": "CdZnTe2", "space_group": "P-4m2", "lattice_lengths_A": [4.431, 4.431, 6.381], "face": "(100)", "cells_in_the_ending": 1, "outer_planes_before_relaxing": "ZnTe, CdTe at 2.2 Å", "on_the_relaxed_bare_face": "each element's outermost atom lies at a depth of 0.0 Å for Te, 0.8 Å for Zn and 2.3 Å for Cd", "hse06_gap_eV": 1.53, "r2scan_rvv10_gap_without_spin_orbit_coupling_eV": 1.36, "spin_orbit_coupling_included": true, "bare_ionisation_energy_eV": 5.42, "bare_electron_affinity_eV": 3.89}, "film": {"formula": "HfPdSn", "space_group": "F-43m", "lattice_lengths_A": [6.301, 6.301, 6.301], "face": "(110)", "cells_in_the_ending": 1, "outer_planes_before_relaxing": "HfPdSn, HfPdSn at 2.2 Å", "on_the_relaxed_bare_face": "each element's outermost atom lies at a depth of 0.0 Å for Sn, 0.3 Å for Pd and 0.3 Å for Hf", "note": "The lattice lengths are the unstrained crystal's, and the bare levels the strained film's.", "hse06_gap_eV": 0.58, "r2scan_rvv10_gap_without_spin_orbit_coupling_eV": 0.48, "spin_orbit_coupling_included": true, "bare_ionisation_energy_eV": 4.66, "bare_electron_affinity_eV": 4.08}, "fit": "1 cell of HfPdSn(110) on 1 of CdZnTe₂(100), with [1-10] along [010], in 28.3 Å² and 50 atoms; the film is strained by +1.3% and −0.6% in the plane and −0.3% along its normal", "values": {"valence_offset_eV": 1.03, "conduction_offset_eV": 0.08, "work_of_separation_J_per_m2": 1.9, "shortest_distance_across_A": 2.62, "interface_dipole_eV": 0.27, "alignment": "between types I and II, as the two conduction edges are nearly level"}, "standard_errors": {"work_of_separation_J_per_m2": 0.03, "interface_dipole_eV": 0.05, "shortest_distance_across_A": 0.06}, "definitions": {"valence_offset_eV": "The film's valence edge less the substrate's.", "conduction_offset_eV": "The film's conduction edge less the substrate's.", "work_of_separation_J_per_m2": "The energy to part the interface into two relaxed slabs, with the film still strained.", "shortest_distance_across_A": "The shortest distance between an atom of the substrate and one of the film.", "interface_dipole_eV": "How far joining raises the film's levels against the substrate's, from where a common vacuum level puts them.", "standard_errors": "Rough allowances for tied endings, a field in a slab, charge in r²SCAN's bands or a semimetal's gap on the k-mesh. They aren't statistical, and leave out the method's own error."}, "search": ["the learned potential PET-MAD, with D3's dispersion, relaxed 32 placings of 2 pairs of endings, and has a work of separation of 1.92 J/m² for this one", "CdZnTe₂ ends, before relaxing and in one cell of its face, in ZnTe, CdTe at 2.2 Å", "HfPdSn ends, before relaxing and in one cell of its face, in HfPdSn, HfPdSn at 2.2 Å", "CdZnTe₂'s indices are on its ordered cell's axes, and its (100) is the (110) face of its parent zincblende"], "other_endings": ["in the same DFT with CdZnTe₂ ending in CdTe, ZnTe at 2.2 Å, which ranks 0.05 J/m² behind: valence offset +1.03 eV, conduction offset +0.08 eV, dipole +0.37 eV and work of separation 1.85 J/m², with a bare ionisation energy of 5.32 eV for CdZnTe₂ and Sn–Cd nearest across (its joined cell's furthest atom, of Cd, moved 0.21 Å; less sure, for states deep in a bare slab's gap)", "another pair of endings ties with the first, in this ranking or in the potential's alone, so its values could have come first"], "bonding": "shortest distance across 2.62 Å (Sn–Zn, the film's atom first); contacts within 1.17 times their covalent radii and 0.7 Å of both atoms' shortest: Sn–Zn 3.5 per nm² at 2.62 Å, Pd–Te 3.5 per nm² at 2.74 Å, Hf–Zn 3.5 per nm² at 2.83 Å, Hf–Te 7.1 per nm² at 3.10 Å", "structure": {"cell_A": [[4.431, 0.0, 0.0], [0.0, 6.381, 0.0], [0.0, 0.0, 56.0]], "symbols": "Cd Te Zn Te Cd Te Zn Te Cd Te Zn Te Cd Te Zn Te Cd Te Zn Te Hf Pd Sn Hf Pd Sn Hf Pd Sn Hf Pd Sn Hf Pd Sn Hf Pd Sn Hf Pd Sn Hf Pd Sn Hf Pd Sn Hf Pd Sn", "substrate_atoms": 20, "positions_from_the_learned_potential_A": [[4.43, 5.92, 7.5], [2.21, 4.46, 6.78], [2.21, 3.23, 9.09], [4.43, 1.75, 9.15], [0.0, 0.0, 11.35], [2.22, 4.65, 11.35], [2.22, 3.19, 13.56], [0.0, 1.73, 13.56], [0.0, 0.0, 15.78], [2.22, 4.65, 15.78], [2.22, 3.19, 18.0], [0.0, 1.73, 18.0], [0.0, 0.0, 20.21], [2.22, 4.65, 20.21], [2.21, 3.16, 22.37], [4.43, 1.72, 22.45], [0.0, 0.01, 24.66], [2.22, 4.67, 24.58], [2.21, 3.49, 26.87], [0.0, 1.71, 26.92], [0.0, 4.89, 48.93], [2.21, 3.3, 48.94], [4.43, 1.62, 49.22], [2.22, 1.71, 46.86], [0.0, 0.12, 46.78], [2.22, 4.92, 46.8], [0.0, 4.9, 44.59], [2.22, 3.31, 44.59], [0.0, 1.71, 44.59], [2.22, 1.71, 42.37], [0.0, 0.12, 42.37], [2.22, 4.9, 42.36], [0.0, 4.9, 40.14], [2.22, 3.31, 40.14], [0.0, 1.71, 40.14], [2.22, 1.71, 37.92], [0.0, 0.12, 37.92], [2.22, 4.9, 37.92], [0.0, 4.9, 35.7], [2.22, 3.31, 35.7], [0.0, 1.71, 35.7], [2.22, 1.71, 33.49], [0.0, 0.11, 33.49], [2.22, 4.9, 33.49], [0.0, 4.9, 31.26], [2.22, 3.3, 31.28], [0.0, 1.72, 31.29], [2.22, 1.74, 29.06], [0.0, 0.12, 29.15], [2.22, 4.92, 29.04]], "relaxed_positions_A": [[4.43, 5.92, 7.5], [2.21, 4.46, 6.78], [2.21, 3.23, 9.09], [4.43, 1.75, 9.15], [0.0, 0.0, 11.35], [2.22, 4.65, 11.35], [2.22, 3.19, 13.56], [0.0, 1.73, 13.56], [0.0, 0.0, 15.78], [2.22, 4.65, 15.78], [2.22, 3.19, 18.0], [0.0, 1.73, 18.0], [0.0, 0.0, 20.21], [2.22, 4.65, 20.21], [2.21, 3.15, 22.38], [4.43, 1.7, 22.44], [0.0, -0.01, 24.68], [2.22, 4.66, 24.56], [2.21, 3.52, 26.88], [0.0, 1.7, 26.92], [0.0, 4.87, 48.97], [2.21, 3.29, 48.99], [4.43, 1.61, 49.27], [2.22, 1.7, 46.9], [0.0, 0.11, 46.83], [2.22, 4.9, 46.85], [0.0, 4.89, 44.63], [2.22, 3.3, 44.63], [0.0, 1.7, 44.63], [2.22, 1.7, 42.41], [0.0, 0.11, 42.41], [2.22, 4.89, 42.41], [0.0, 4.89, 40.19], [2.22, 3.3, 40.19], [0.0, 1.7, 40.19], [2.22, 1.7, 37.97], [0.0, 0.11, 37.97], [2.22, 4.89, 37.97], [0.0, 4.89, 35.75], [2.22, 3.3, 35.75], [0.0, 1.7, 35.75], [2.22, 1.7, 33.53], [0.0, 0.11, 33.53], [2.22, 4.89, 33.52], [0.0, 4.9, 31.28], [2.22, 3.29, 31.3], [0.0, 1.72, 31.34], [2.22, 1.75, 29.09], [0.0, 0.16, 29.18], [2.22, 4.94, 29.08]], "largest_force_eV_per_A": 0.014}, "notes_on_the_results": {"warnings": ["Alone, the slab of HfPdSn has states deep in its gap, as a face that isn't fully reconstructed does. Its bare levels, the dipole and the work may therefore be far from a real surface's, and so may the line-up where the crystals hardly bond."]}, "run_times": ["structure search with the learned potential PET-MAD and D3 (50 atoms): 134 s on 16 vCPUs (AMD EPYC).", "r²SCAN+rVV10 potentials and edges of a bulk crystal in our DFT code, 2 runs (3 to 4 atoms): 5 to 12 s each on 16 vCPUs (AMD EPYC, Intel Xeon).", "HSE06 band edges of a bulk crystal in our DFT code, 2 runs (3 to 4 atoms): 8 s each on 16 vCPUs (AMD EPYC).", "r²SCAN+rVV10 relaxation of a slab in our DFT code, 5 runs (20 to 50 atoms): 17 to 151 s each on 16 vCPUs (AMD EPYC).", "r²SCAN+rVV10 single point of a slab in our DFT code, 5 runs (20 to 50 atoms): 24 to 112 s each on 16 vCPUs (AMD EPYC)."]}